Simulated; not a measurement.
{"material": "amorphous Si₅₆Al₃₂Sr₁₂ oxide", "family": "silicate, aluminate and oxynitride glasses", "design": {"Al": 32, "Mg": 0, "Sr": 12, "La": 0, "Y": 0, "Sc": 0, "Ta": 0, "Ti": 0, "nitrogen": 0}, "nominal_atomic_percent": {"Si": 20.59, "Al": 11.77, "Sr": 4.41, "O": 63.23}, "method": "One small cell of this glass, which a learned potential quenched from the melt. r²SCAN in the DFT code relaxed the atoms without spin, in a cell whose volume the potential had set, and HSE06 was run on the result. A gap lies between a cell's highest filled and lowest empty levels at Γ, so tail and defect states count. The formation energy is from the elements' crystals and O₂ and N₂ molecules, with no correction. The quench is many orders of magnitude faster than any real melt's, and the glass has no hydrogen or pores, so a deposited film may be denser or lighter. This composition may crystallise or unmix when it is really melted.", "check_against_measurements": "None of these values has been checked against measurements.", "atoms_in_the_cell": {"Al": 10, "O": 51, "Si": 16, "Sr": 4}, "shows_crystalline_order": false, "formation_energy_ev_per_atom": -3.057, "r2scan_gap_ev": 4.554, "hse06_gap_ev": 5.623, "relaxation": {"converged": true, "steps": 6, "energy_change_ev": -0.096, "largest_force_left_ev_per_angstrom": 0.039}, "structure_from_the_learned_potential": {"cubic_cell_side_angstrom": 10.5, "positions_angstrom": {"Al": [[1.804, 9.671, 9.157], [5.359, 3.054, 7.25], [1.038, 0.623, 1.419], [6.987, 1.013, 9.07], [5.26, 0.131, 4.581], [9.117, 8.948, 8.633], [3.794, 1.465, 10.268], [9.558, 7.157, 2.781], [3.375, 4.218, 4.802], [5.587, 5.718, 5.485]], "O": [[10.385, 7.904, 4.106], [5.871, 8.026, 1.158], [3.304, 6.778, 2.393], [1.497, 3.627, 8.318], [4.83, 5.599, 0.254], [5.693, 4.004, 8.738], [5.829, 9.396, 3.367], [8.151, 8.123, 2.521], [2.408, 8.205, 4.395], [9.031, 3.684, 7.423], [1.125, 6.058, 7.208], [6.825, 6.673, 9.492], [0.27, 9.706, 8.069], [1.857, 5.341, 4.014], [6.121, 6.417, 6.937], [3.35, 5.368, 8.665], [2.164, 3.409, 5.779], [3.791, 2.355, 7.612], [6.381, 1.426, 4.375], [3.187, 9.679, 8.151], [5.606, 8.649, 8.294], [8.431, 1.691, 2.621], [3.935, 6.043, 4.952], [1.2, 9.835, 2.68], [9.929, 0.719, 0.802], [9.375, 1.038, 6.697], [1.877, 1.962, 2.196], [3.682, 3.248, 10.297], [9.686, 7.766, 9.786], [7.0, 3.713, 3.041], [5.081, 10.345, 6.329], [0.222, 6.802, 1.516], [7.332, 10.259, 1.283], [4.264, 1.225, 1.45], [5.055, 4.021, 5.804], [2.193, 0.472, 10.386], [8.093, 10.262, 8.96], [3.72, 3.324, 3.304], [8.402, 2.83, 5.082], [6.965, 2.051, 7.432], [0.682, 10.059, 5.373], [7.168, 5.683, 1.389], [8.147, 7.943, 7.575], [8.979, 5.554, 3.312], [1.014, 5.724, 9.88], [1.703, 8.316, 10.275], [3.709, 0.646, 3.873], [7.668, 1.971, 10.445], [5.163, 0.649, 9.103], [1.458, 1.278, 7.223], [6.508, 6.035, 4.071]], "Si": [[2.258, 2.677, 7.214], [6.863, 8.975, 2.17], [8.466, 2.398, 6.671], [0.997, 9.053, 4.123], [7.404, 5.273, 2.997], [4.397, 4.522, 9.576], [4.727, 9.943, 7.85], [8.372, 1.021, 1.127], [3.431, 1.806, 2.765], [0.305, 0.272, 6.766], [6.132, 6.565, 0.474], [1.716, 5.268, 8.427], [2.816, 6.679, 3.908], [0.512, 7.215, 10.477], [6.684, 7.465, 8.0], [7.505, 2.36, 3.771]], "Sr": [[3.606, 9.097, 1.943], [10.37, 5.023, 5.515], [8.145, 4.373, 9.539], [2.221, 4.696, 1.574]]}}, "structure_relaxed_by_dft": {"cubic_cell_side_angstrom": 10.5, "positions_angstrom": {"Al": [[1.809, 9.688, 9.143], [5.358, 3.023, 7.259], [1.033, 0.608, 1.432], [7.009, 0.978, 9.08], [5.222, 0.129, 4.554], [9.135, 8.908, 8.607], [3.797, 1.491, 10.271], [9.55, 7.184, 2.792], [3.365, 4.203, 4.823], [5.586, 5.695, 5.49]], "O": [[10.389, 7.898, 4.131], [5.877, 8.032, 1.139], [3.334, 6.736, 2.415], [1.49, 3.648, 8.373], [4.848, 5.627, 0.216], [5.703, 3.991, 8.732], [5.778, 9.373, 3.356], [8.129, 8.129, 2.536], [2.422, 8.194, 4.372], [9.057, 3.656, 7.399], [1.091, 6.104, 7.301], [6.859, 6.702, 9.48], [0.272, 9.707, 8.056], [1.841, 5.353, 4.024], [6.151, 6.375, 6.946], [3.373, 5.356, 8.623], [2.165, 3.456, 5.845], [3.775, 2.365, 7.664], [6.312, 1.435, 4.28], [3.197, 9.671, 8.142], [5.631, 8.656, 8.234], [8.434, 1.7, 2.62], [3.923, 6.011, 4.979], [1.206, 9.806, 2.673], [9.919, 0.685, 0.815], [9.366, 1.015, 6.662], [1.869, 1.957, 2.186], [3.693, 3.279, 10.312], [9.719, 7.728, 9.745], [6.995, 3.728, 3.026], [5.078, 10.388, 6.317], [0.228, 6.868, 1.531], [7.311, 10.264, 1.306], [4.26, 1.226, 1.448], [5.069, 3.985, 5.81], [2.191, 0.497, 10.366], [8.101, 10.211, 8.981], [3.702, 3.31, 3.32], [8.327, 2.81, 5.085], [6.978, 2.034, 7.455], [0.712, 10.065, 5.367], [7.173, 5.698, 1.375], [8.175, 7.92, 7.529], [8.971, 5.573, 3.296], [1.105, 5.742, 9.951], [1.703, 8.358, 10.289], [3.663, 0.627, 3.862], [7.679, 1.954, 10.443], [5.179, 0.631, 9.099], [1.43, 1.31, 7.234], [6.495, 6.038, 4.066]], "Si": [[2.242, 2.706, 7.263], [6.843, 8.976, 2.187], [8.463, 2.379, 6.657], [1.014, 9.044, 4.123], [7.398, 5.289, 2.989], [4.41, 4.535, 9.561], [4.732, 9.948, 7.829], [8.365, 1.004, 1.141], [3.421, 1.797, 2.761], [0.307, 0.275, 6.756], [6.152, 6.58, 0.452], [1.732, 5.285, 8.466], [2.829, 6.661, 3.922], [0.537, 7.232, 10.492], [6.705, 7.466, 7.968], [7.469, 2.364, 3.747]], "Sr": [[3.589, 9.036, 1.904], [10.364, 5.158, 5.569], [8.118, 4.365, 9.47], [2.219, 4.674, 1.623]]}}, "run_times": ["a learned potential's quench at 7 K/ps in LAMMPS, 4 melts to a run, 4 runs (397 to 400 atoms): 3,598 to 3,766 s each on 4 vCPUs (AMD EPYC).", "a learned potential's quench of 6 small cells in LAMMPS (82 atoms): 217 s on 4 vCPUs (AMD EPYC).", "r²SCAN relaxation, 6 runs (79 to 84 atoms): 19 to 105 s each on 16 vCPUs (AMD EPYC).", "r²SCAN single point, 6 runs (79 to 84 atoms): 8 to 12 s each on 16 vCPUs (AMD EPYC).", "HSE06 single point, 6 runs (79 to 84 atoms): 17 to 25 s each on 16 vCPUs (AMD EPYC)."]}